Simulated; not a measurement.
{"formula": "Th3CmO8", "space_group": "R-3m", "property": "orbital make-up of the electronic states", "method": {"name": "r²SCAN, with Löwdin's projections of the states", "program": "our DFT code", "known_error": "In our tests on 61 crystals, our DFT code and VASP agreed within 0.05 eV on a centre and 1 point on a share nine times in ten, but another choice of orbitals often changes a share by 10 to 60% of itself, and typically moves a centre by 0.1 eV, or by 0.3 for an early metal's d and 0.7 for a metal's p."}, "notes": ["Our DFT code projects the states on free atoms' orbitals, made orthogonal by Löwdin's method, and our own script averages over energy, so counts and shares are approximate.", "A shell's centre is the mean energy of the middle 80% of its filled states, over all its element's atoms, and its marks are the means around their 10% and 90% points. Its count includes its share of the bonds, so a formally empty shell has one too.", "What a shell has below the lowest energy that is counted, as in the 2s bands of N, O and F, is left out, so its count can be short.", "Energies are from the Fermi level, and states are counted down to −12 eV. A shell may have gaps between its marks, so its centre is a mean and needn't be a level. Weight in a distant band can pull a mark far out, and the centre too.", "In reality the 5f states of Cm are much changed by spin–orbit coupling and by correlation, which are left out, so their figures are only a rough guide.", "Densities of states are of both spins, and are converged to about 5%, except beside narrow peaks and in dips. Those at the Fermi level are averaged over about 0.1 eV, so beside a steep edge they take in its tail.", "The rest of the states lies in shells that aren't named, such as most elements' outer s, or in no orbital, as between the atoms. Most metals' empty p shells aren't projected on, so their neighbours' counts and shares take in part of that weight.", "The d shells of Th and Cm are wide enough to take in part of the neighbours' states, so their weight in the filled states and at the Fermi level can be too high.", "The f shell of Th is empty in the free atom, so its count is mixed in from other states, and its weight in the filled states and at the Fermi level depends much on the projection.", "These states are calculated without spin–orbit coupling, which would split Th 5f and Th 6d.", "The remaining notes are on the crystal's structure and ground state.", "Nearly all the compounds of Cm from which the hull is built are copies of like elements' compounds, so a missing competing phase is likelier than usual.", "A partly filled 5f shell has several states in r²SCAN, and a calculation can end in one that is up to 0.1 eV per atom above the lowest, with another gap and another ranking of the magnetic orders.", "The ground state's moments on curium are the spins alone, without the orbital moments that spin–orbit coupling brings. The real moments on curium, and their order, may be quite different, or they may vanish.", "r²SCAN can choose the wrong magnetic order in a metal."], "caution": "The crystal's structure or ground state is in some doubt; see the notes after the results.", "values": {"filled_shells": {"Th 6d": {"electrons_per_atom": 1.3, "centre_eV": -3.17, "lower_mark_eV": -4.1, "upper_mark_eV": -1.7}, "Th 5f": {"electrons_per_atom": 0.6, "centre_eV": -1.85, "lower_mark_eV": -3.3, "upper_mark_eV": -1.0}, "Cm 6d": {"electrons_per_atom": 1.2, "centre_eV": -3.09, "lower_mark_eV": -4.1, "upper_mark_eV": -1.5}, "Cm 5f": {"electrons_per_atom": 6.8, "centre_eV": -1.82, "lower_mark_eV": -2.9, "upper_mark_eV": -0.7}, "O 2p": {"electrons_per_atom": 4.7, "centre_eV": -2.26, "lower_mark_eV": -3.8, "upper_mark_eV": -0.9}}, "states_at_the_fermi_level_per_eV_per_atom": 0.15, "mean_states_per_eV_per_atom_in_ranges_from_the_fermi_level": {"−1.5 to 0 eV": 0.82, "−0.3 to 0 eV": 0.22, "0 to 0.3 eV": 0.11, "0 to 1.5 eV": 0.056}, "shares_at_the_fermi_level_percent": {"O 2p": 55, "Cm 5f": 37, "Th 5f": 2, "Cm 6d": 2, "Th 6d": 1, "the rest": 3}, "states_at_the_fermi_level_per_eV_per_atom_of_its_element": {"Th 6d": 0.007, "Th 5f": 0.01, "Cm 6d": 0.028, "Cm 5f": 0.65, "O 2p": 0.12}}, "structure": {"cell": {"a": 3.932, "c": 38.493}, "sites": [["Th", "3a", 0, 0, 0], ["Th", "6c", 0, 0, 0.2486], ["Cm", "3b", 0, 0, 0.5], ["O", "6c", 0, 0, 0.0634], ["O", "6c", 0, 0, 0.1857], ["O", "6c", 0, 0, 0.3121], ["O", "6c", 0, 0, 0.439]], "relaxed_in": "r²SCAN", "starting_structure": "a guess, made by putting other elements into another crystal's structure, with its cell estimated from like compounds, by learned potentials and a fit to DFT's volumes"}, "ground_state": {"method": "r²SCAN", "program": "our DFT code", "energy_above_hull_meV_per_atom": 13, "magnetic_order": "ferromagnetic", "kind_of_order_is_decided_in_this_method": false}, "notes_on_the_results": {"notes": ["Within 1.5 eV of the Fermi level the density of states, per eV and atom and averaged over about 0.1 eV, is highest (1.74) at the lower end of that range. Within 1.5 eV of the Fermi level it is lowest (0.000) at the upper end of that range.", "The remaining notes are on the crystal's structure and ground state.", "The magnetic order is undecided, since the lowest states are too close to rank with confidence.", "The ground state's Fermi level lies about 0.9 eV below a gap of about 2.2 eV, with 1 hole between them for every 12 atoms. r²SCAN puts the filled 5f levels of curium too high and the empty ones too low, which can close a gap, and then makes its magnetic order unreliable. Such salts are usually insulators, so the real crystal may well have a gap."]}, "run_times": {"this_property": ["Our DFT code, r²SCAN single point with density of states (12 atoms, 11×11×11 k-mesh, 19×19×19 k-mesh for the density of states, spin-polarised): 3.5 min on 16 vCPUs (Intel Xeon)."]}}